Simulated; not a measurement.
{"material": "Fd-3m MgAl₂O₄(111) on C2/c Nb₂O₅(100)", "family": "junctions of semiconductors and insulators", "design": {"substrate": "Nb2O5", "film": "MgAl2O4", "fit": 1}, "method": "One abrupt interface between two stoichiometric slabs in vacuum, at 0 K, with the film strained to the substrate. Indices are on the axes of each space group's standard setting. Each crystal was relaxed beforehand in r²SCAN+rVV10 in VASP. The learned potential PET-MAD ranked its faces and endings, and with D3 chose the arrangement, and but for magnetic metals and some other magnets set the film's thinning and inner displacements and each slab's far face, which DFT holds as they are. r²SCAN+rVV10 in our DFT code (PAW, 480 eV, dipole correction) relaxed up to 6 Å on each side of the interface, and the same atoms of each slab alone, for up to three pairs of endings. The values are those of the pair with the highest work of separation less the cost of its two cuts, which is the potential's less what the bare slabs gain in DFT. Band edges are those of the unstrained bulk crystals in HSE06, plus any spin–orbit shift from r²SCAN in VASP, lined up by the atoms' potentials in each slab's middle, and followed to the interface along any field there.", "check_against_measurements": {"summary": "The valence offsets were compared with published measurements on 103 pairs, whatever face was measured, and the conduction offsets on 40, many of them derived from measured gaps. They were 0.91 and 0.93 eV off (root mean square). Half of the valence offsets were within 0.38 eV, but 19 missed by over 1 eV, and the worst by 3.9 eV. Sorted afterwards, those with a face that is said to be made neutral by a partly filled plane, or with a warning of a field, did no better than predicting no change, and those with a gap of over 6 eV were about 1.2 eV off. The work and the dipole are unchecked. About a fifth of the library was added after this comparison: most of its magnets, ordered alloys and semimetals, every crystal of over 24 atoms, and those with Pr, Nd or a noble gas.", "properties": {"valence offset": {"bar": "missed, with a mean error in a change of 0.92 eV, against a bar of 0.35 and 1.76 for predicting no change", "least_change_taken_as_resolved": "0.95 eV"}, "conduction offset": {"bar": "missed, with a mean error in a change of 0.70 eV, against a bar of 0.35 and 1.42 for predicting no change", "least_change_taken_as_resolved": "0.95 eV"}}}, "known_limit": "Our DFT code often warns that a k-mesh, which is shifted off Γ, lacks the crystal's symmetry. For 107 bulk crystals with that warning, the HSE06 gaps were within 0.1 eV of VASP's. Its effect on the slabs is untested.", "warnings": ["Nothing tests how far the two crystals would react in time, or whether this interface could be grown. Other faces, endings or oxygen contents can give very different values."], "caution": "Some of these results are doubtful; see the notes after them.", "substrate": {"formula": "Nb2O5", "space_group": "C2/c", "lattice_lengths_A": [12.77, 4.868, 5.545], "face": "(100)", "cells_in_the_ending": 1, "outer_planes_before_relaxing": "O₂, Nb₂ at 0.8 Å, O₂ at 1.2 Å, O₂ at 2.5 Å", "on_the_relaxed_bare_face": "each element's outermost atom lies at a depth of 0.0 Å for O and 0.8 Å for Nb", "hse06_gap_eV": 4.11, "r2scan_rvv10_gap_without_spin_orbit_coupling_eV": 3.09, "spin_orbit_coupling_included": true, "bare_ionisation_energy_eV": 8.83, "bare_electron_affinity_eV": 4.72}, "film": {"formula": "MgAl2O4", "space_group": "Fd-3m", "lattice_lengths_A": [8.062, 8.062, 8.062], "face": "(111)", "cells_in_the_ending": 2, "outer_planes_before_relaxing": "Al, Mg₂ at 0.6 Å, O₈ at 1.3 Å, Al₆ at 2.3 Å", "on_the_relaxed_bare_face": "each element's outermost atom lies at a depth of 0.0 Å for Al, 0.3 Å for Mg and 0.8 Å for O", "note": "The lattice lengths are the unstrained crystal's, and the bare levels the strained film's.", "hse06_gap_eV": 7.27, "r2scan_rvv10_gap_without_spin_orbit_coupling_eV": 6.22, "spin_orbit_coupling_included": false, "bare_ionisation_energy_eV": 5.14, "bare_electron_affinity_eV": -2.13}, "fit": "2 cells of MgAl₂O₄(111) on 2 of Nb₂O₅(100), with [1-10] along [001], in 54.0 Å² and 196 atoms; the film is strained by −1.4% and −2.7% in the plane and +1.0% along its normal", "values": {"valence_offset_eV": -0.11, "conduction_offset_eV": 3.06, "work_of_separation_J_per_m2": 2.7, "shortest_distance_across_A": 1.89, "interface_dipole_eV": -3.79, "alignment": "between types I and II, as the two valence edges are nearly level"}, "standard_errors": {"valence_offset_eV": 0.08, "conduction_offset_eV": 0.08, "interface_dipole_eV": 0.08}, "definitions": {"valence_offset_eV": "The film's valence edge less the substrate's.", "conduction_offset_eV": "The film's conduction edge less the substrate's.", "work_of_separation_J_per_m2": "The energy to part the interface into two relaxed slabs, with the film still strained.", "shortest_distance_across_A": "The shortest distance between an atom of the substrate and one of the film.", "interface_dipole_eV": "How far joining raises the film's levels against the substrate's, from where a common vacuum level puts them.", "standard_errors": "Rough allowances for tied endings, a field in a slab, charge in r²SCAN's bands or a semimetal's gap on the k-mesh. They aren't statistical, and leave out the method's own error."}, "search": ["the learned potential PET-MAD, with D3's dispersion, relaxed 32 placings, and has a work of separation of 2.58 J/m² for this one", "Nb₂O₅ ends, before relaxing and in one cell of its face, in O₂, Nb₂ at 0.8 Å, O₂ at 1.2 Å, O₂ at 2.5 Å", "MgAl₂O₄(111) is made neutral by a partly filled outer plane, and ends, before relaxing and in 2 cells of its face, in Al, Mg₂ at 0.6 Å, O₈ at 1.3 Å, Al₆ at 2.3 Å"], "other_endings": [], "bonding": "shortest distance across 1.89 Å (Al–O, the film's atom first); contacts within 1.17 times their covalent radii and 0.7 Å of both atoms' shortest: Al–O 3.7 per nm² at 1.89–1.90 Å, O–Nb 5.6 per nm² at 2.00–2.22 Å, Mg–O 7.4 per nm² at 2.01–2.37 Å", "structure": {"cell_A": [[0.0, 5.545, 0.0], [-9.736, 0.0, 0.0], [0.0, 0.0, 50.4]], "symbols": "O O Nb Nb O O O O O O Nb Nb O O O O Nb Nb O O O O O O Nb Nb O O O O Nb Nb O O O O O O Nb Nb O O O O Nb Nb O O O O O O Nb Nb O O O O Nb Nb O O O O O O Nb Nb O O O O Nb Nb O O O O O O Nb Nb O O Al Mg Mg O O O O O O O O Al Al Al Al Al Al O O O O O O O O Mg Mg Al Al Mg Mg O O O O O O O O Al Al Al Al Al Al O O O O O O O O Mg Mg Al Al Mg Mg O O O O O O O O Al Al Al Al Al Al O O O O O O O O Mg Mg Al Al Mg Mg O O O O O O O O Al Al Al Al Al Al O O O O O O O O Mg Mg Al", "substrate_atoms": 84, "positions_from_the_learned_potential_A": [[-4.73, 5.12, 6.59], [-0.14, 2.35, 6.59], [-3.79, 3.54, 7.39], [-1.09, 0.77, 7.39], [-2.54, 2.12, 7.37], [-2.33, 4.9, 7.37], [-0.51, 0.87, 9.18], [-4.36, 3.64, 9.18], [-2.15, 2.78, 10.51], [-2.72, 0.01, 10.51], [-1.18, 1.32, 10.91], [-3.68, 4.09, 10.92], [-0.35, 4.97, 11.72], [-4.52, 2.2, 11.72], [-2.08, 1.14, 12.81], [-2.79, 3.91, 12.81], [-1.26, 4.81, 13.63], [-3.61, 2.03, 13.63], [-0.28, 3.34, 14.01], [-4.59, 0.57, 14.01], [-2.92, 2.5, 15.35], [-1.95, 5.27, 15.35], [-4.59, 4.43, 16.69], [-0.28, 1.66, 16.69], [-3.61, 2.97, 17.07], [-1.26, 0.19, 17.07], [-2.79, 1.09, 17.89], [-2.08, 3.86, 17.89], [-4.54, 2.79, 19.01], [-0.33, 0.0, 18.99], [-3.59, 0.95, 19.85], [-1.1, 3.73, 19.94], [-2.71, 4.99, 20.21], [-2.19, 2.2, 20.2], [-0.48, 4.0, 21.52], [-4.09, 1.28, 21.83], [-2.67, 5.29, 23.88], [-2.58, 2.63, 24.09], [-1.51, 4.07, 24.89], [-3.74, 1.25, 23.63], [-0.08, 2.9, 24.27], [-5.22, 0.18, 24.34], [-9.59, 5.12, 6.59], [-5.01, 2.35, 6.59], [-8.66, 3.54, 7.39], [-5.95, 0.77, 7.39], [-7.41, 2.12, 7.37], [-7.2, 4.9, 7.37], [-5.38, 0.87, 9.18], [-9.22, 3.64, 9.18], [-7.02, 2.78, 10.51], [-7.58, 0.01, 10.51], [-6.05, 1.32, 10.91], [-8.55, 4.09, 10.92], [-5.22, 4.97, 11.72], [-9.38, 2.2, 11.72], [-6.95, 1.14, 12.81], [-7.65, 3.91, 12.81], [-6.13, 4.81, 13.63], [-8.48, 2.03, 13.63], [-5.14, 3.34, 14.01], [-9.46, 0.57, 14.01], [-7.79, 2.5, 15.35], [-6.82, 5.27, 15.35], [-9.46, 4.43, 16.69], [-5.14, 1.66, 16.69], [-8.48, 2.97, 17.07], [-6.13, 0.19, 17.07], [-7.65, 1.09, 17.89], [-6.95, 3.86, 17.89], [-9.33, 2.78, 18.97], [-5.21, 0.06, 19.0], [-8.54, 0.93, 19.7], [-6.06, 3.71, 19.7], [-7.58, 5.05, 20.22], [-7.01, 2.26, 20.23], [-5.42, 4.3, 21.48], [-9.44, 1.3, 21.42], [-7.41, 0.56, 23.7], [-7.72, 3.18, 22.88], [-6.31, 4.29, 23.08], [-9.01, 1.54, 23.17], [-5.26, 3.03, 23.96], [-0.25, 0.24, 24.09], [-8.39, 3.93, 43.81], [-5.05, 3.93, 43.43], [-0.43, 1.16, 43.44], [-4.31, 5.39, 42.71], [-6.89, 3.93, 42.98], [-4.31, 2.47, 42.71], [-9.13, 2.64, 42.97], [-2.03, 1.16, 42.67], [-9.12, 5.23, 42.98], [-1.88, 3.93, 42.68], [-6.79, 1.16, 42.68], [-7.52, 5.38, 41.69], [-0.39, 3.93, 41.67], [-7.52, 2.48, 41.69], [-2.76, 2.54, 41.79], [-5.11, 1.16, 41.81], [-2.76, 5.32, 41.79], [-8.4, 3.93, 40.89], [-3.56, 1.16, 40.71], [-6.08, 2.43, 40.55], [-3.3, 3.93, 40.55], [-6.08, 5.44, 40.56], [-1.13, 5.17, 40.55], [-8.26, 1.16, 40.59], [-1.13, 2.69, 40.55], [-5.08, 3.93, 39.94], [-0.3, 1.16, 39.89], [-1.89, 3.93, 39.37], [-6.73, 1.16, 39.35], [-8.38, 3.93, 38.88], [-3.51, 1.16, 38.83], [-7.46, 5.45, 38.11], [-0.42, 3.93, 38.12], [-7.46, 2.41, 38.11], [-2.59, 2.68, 38.11], [-5.29, 1.16, 38.12], [-2.6, 5.18, 38.11], [-5.11, 3.93, 37.98], [-0.24, 1.16, 37.98], [-1.06, 5.32, 37.0], [-3.49, 3.93, 37.0], [-1.06, 2.55, 37.0], [-5.93, 2.55, 37.0], [-8.36, 1.16, 37.0], [-5.93, 5.32, 37.0], [-1.88, 3.93, 36.02], [-6.75, 1.16, 36.02], [-9.26, 2.41, 35.88], [-6.57, 3.93, 35.88], [-9.26, 5.45, 35.89], [-4.39, 5.18, 35.88], [-1.7, 1.16, 35.88], [-4.39, 2.68, 35.89], [-8.35, 3.93, 35.2], [-3.48, 1.16, 35.2], [-5.12, 3.93, 34.65], [-0.25, 1.16, 34.65], [-1.88, 3.93, 34.09], [-6.75, 1.16, 34.09], [-0.97, 5.45, 33.41], [-3.67, 3.93, 33.42], [-0.97, 2.41, 33.41], [-5.84, 2.68, 33.41], [-8.54, 1.16, 33.42], [-5.84, 5.18, 33.41], [-8.36, 3.93, 33.28], [-3.49, 1.16, 33.28], [-4.31, 5.32, 32.3], [-6.74, 3.93, 32.3], [-4.31, 2.55, 32.3], [-9.18, 2.55, 32.3], [-1.87, 1.16, 32.3], [-9.17, 5.32, 32.3], [-5.12, 3.93, 31.32], [-0.26, 1.16, 31.32], [-2.77, 2.41, 31.18], [-0.08, 3.93, 31.18], [-2.77, 5.45, 31.18], [-7.64, 5.18, 31.18], [-4.94, 1.16, 31.18], [-7.64, 2.68, 31.18], [-1.86, 3.93, 30.47], [-6.73, 1.16, 30.47], [-8.35, 3.91, 29.95], [-3.48, 1.17, 29.93], [-5.11, 3.94, 29.39], [-0.26, 1.14, 29.4], [-4.18, 5.46, 28.72], [-6.9, 3.89, 28.76], [-4.2, 2.43, 28.68], [-9.08, 2.65, 28.73], [-2.03, 1.18, 28.69], [-9.07, 5.17, 28.74], [-1.86, 3.96, 28.55], [-6.72, 1.15, 28.55], [-7.55, 5.26, 27.62], [-0.19, 3.92, 27.63], [-7.53, 2.54, 27.55], [-2.68, 2.56, 27.53], [-5.07, 1.13, 27.6], [-2.67, 5.35, 27.55], [-8.35, 3.91, 26.66], [-3.49, 1.18, 26.58], [-5.96, 2.32, 26.42], [-3.2, 3.98, 26.37], [-5.99, 5.3, 26.62], [-1.07, 5.22, 26.5], [-8.12, 1.12, 26.41], [-1.12, 2.72, 26.53], [-4.98, 3.89, 25.76], [-0.2, 1.24, 25.83], [-6.59, 0.95, 25.37]], "relaxed_positions_A": [[-4.73, 5.12, 6.59], [-0.14, 2.35, 6.59], [-3.79, 3.54, 7.39], [-1.09, 0.77, 7.39], [-2.54, 2.12, 7.37], [-2.33, 4.9, 7.37], [-0.51, 0.87, 9.18], [-4.36, 3.64, 9.18], [-2.15, 2.78, 10.51], [-2.72, 0.01, 10.51], [-1.18, 1.32, 10.91], [-3.68, 4.09, 10.92], [-0.35, 4.97, 11.72], [-4.52, 2.2, 11.72], [-2.08, 1.14, 12.81], [-2.79, 3.91, 12.81], [-1.26, 4.81, 13.63], [-3.61, 2.03, 13.63], [-0.28, 3.34, 14.01], [-4.59, 0.57, 14.01], [-2.92, 2.5, 15.35], [-1.95, 5.27, 15.35], [-4.59, 4.43, 16.69], [-0.28, 1.66, 16.69], [-3.61, 2.97, 17.07], [-1.26, 0.19, 17.07], [-2.79, 1.09, 17.89], [-2.08, 3.86, 17.89], [-4.53, 2.8, 19.01], [-0.33, 0.0, 18.97], [-3.6, 0.96, 19.88], [-1.1, 3.73, 19.92], [-2.7, 5.0, 20.21], [-2.18, 2.19, 20.21], [-0.43, 4.01, 21.49], [-4.12, 1.29, 21.82], [-2.7, 5.28, 23.87], [-2.58, 2.62, 24.1], [-1.52, 4.08, 24.92], [-3.75, 1.25, 23.63], [-0.07, 2.97, 24.26], [-5.24, 0.21, 24.32], [-9.59, 5.12, 6.59], [-5.01, 2.35, 6.59], [-8.66, 3.54, 7.39], [-5.95, 0.77, 7.39], [-7.41, 2.12, 7.37], [-7.2, 4.9, 7.37], [-5.38, 0.87, 9.18], [-9.22, 3.64, 9.18], [-7.02, 2.78, 10.51], [-7.58, 0.01, 10.51], [-6.05, 1.32, 10.91], [-8.55, 4.09, 10.92], [-5.22, 4.97, 11.72], [-9.38, 2.2, 11.72], [-6.95, 1.14, 12.81], [-7.65, 3.91, 12.81], [-6.13, 4.81, 13.63], [-8.48, 2.03, 13.63], [-5.14, 3.34, 14.01], [-9.46, 0.57, 14.01], [-7.79, 2.5, 15.35], [-6.82, 5.27, 15.35], [-9.46, 4.43, 16.69], [-5.14, 1.66, 16.69], [-8.48, 2.97, 17.07], [-6.13, 0.19, 17.07], [-7.65, 1.09, 17.89], [-6.95, 3.86, 17.89], [-9.33, 2.78, 18.96], [-5.2, 0.06, 18.99], [-8.55, 0.94, 19.72], [-6.05, 3.71, 19.71], [-7.56, 5.05, 20.22], [-7.01, 2.26, 20.22], [-5.39, 4.28, 21.47], [-9.42, 1.31, 21.41], [-7.44, 0.58, 23.72], [-7.69, 3.2, 22.88], [-6.29, 4.31, 23.07], [-9.02, 1.59, 23.17], [-5.24, 3.06, 23.96], [-0.29, 0.3, 24.07], [-8.39, 3.93, 43.83], [-5.05, 3.93, 43.44], [-0.44, 1.16, 43.45], [-4.31, 5.4, 42.72], [-6.9, 3.93, 42.99], [-4.31, 2.47, 42.72], [-9.13, 2.64, 42.99], [-2.03, 1.16, 42.68], [-9.13, 5.23, 43.0], [-1.88, 3.93, 42.69], [-6.79, 1.16, 42.69], [-7.53, 5.38, 41.71], [-0.4, 3.93, 41.69], [-7.52, 2.49, 41.7], [-2.76, 2.54, 41.8], [-5.11, 1.16, 41.82], [-2.76, 5.32, 41.8], [-8.4, 3.94, 40.9], [-3.56, 1.16, 40.73], [-6.09, 2.43, 40.56], [-3.31, 3.93, 40.56], [-6.09, 5.44, 40.57], [-1.13, 5.17, 40.57], [-8.26, 1.16, 40.6], [-1.13, 2.69, 40.57], [-5.09, 3.94, 39.95], [-0.3, 1.16, 39.9], [-1.9, 3.93, 39.38], [-6.74, 1.16, 39.36], [-8.38, 3.93, 38.89], [-3.51, 1.16, 38.84], [-7.47, 5.46, 38.12], [-0.43, 3.93, 38.13], [-7.47, 2.41, 38.12], [-2.6, 2.68, 38.12], [-5.3, 1.16, 38.13], [-2.6, 5.18, 38.12], [-5.12, 3.93, 37.99], [-0.25, 1.16, 37.99], [-1.07, 5.32, 37.01], [-3.5, 3.93, 37.01], [-1.06, 2.55, 37.01], [-5.93, 2.55, 37.01], [-8.37, 1.16, 37.01], [-5.93, 5.32, 37.01], [-1.88, 3.93, 36.03], [-6.75, 1.16, 36.03], [-9.27, 2.41, 35.9], [-6.57, 3.94, 35.89], [-9.27, 5.46, 35.9], [-4.4, 5.18, 35.9], [-1.7, 1.16, 35.89], [-4.4, 2.68, 35.9], [-8.36, 3.93, 35.21], [-3.49, 1.16, 35.21], [-5.12, 3.93, 34.66], [-0.25, 1.16, 34.66], [-1.89, 3.93, 34.11], [-6.76, 1.16, 34.11], [-0.98, 5.46, 33.42], [-3.67, 3.93, 33.43], [-0.98, 2.41, 33.42], [-5.84, 2.68, 33.42], [-8.54, 1.16, 33.43], [-5.85, 5.18, 33.42], [-8.36, 3.93, 33.29], [-3.49, 1.16, 33.29], [-4.31, 5.32, 32.31], [-6.74, 3.93, 32.31], [-4.31, 2.55, 32.31], [-9.18, 2.55, 32.31], [-1.88, 1.16, 32.31], [-9.18, 5.32, 32.31], [-5.13, 3.93, 31.33], [-0.26, 1.16, 31.33], [-2.78, 2.41, 31.19], [-0.08, 3.94, 31.19], [-2.77, 5.46, 31.2], [-7.64, 5.18, 31.19], [-4.95, 1.16, 31.19], [-7.64, 2.68, 31.2], [-1.86, 3.93, 30.49], [-6.74, 1.16, 30.49], [-8.35, 3.92, 29.97], [-3.48, 1.17, 29.95], [-5.12, 3.94, 29.41], [-0.27, 1.15, 29.42], [-4.19, 5.46, 28.71], [-6.9, 3.9, 28.76], [-4.21, 2.43, 28.68], [-9.08, 2.66, 28.73], [-2.03, 1.19, 28.69], [-9.08, 5.18, 28.74], [-1.87, 3.97, 28.55], [-6.73, 1.16, 28.55], [-7.56, 5.26, 27.63], [-0.2, 3.92, 27.65], [-7.54, 2.55, 27.57], [-2.69, 2.57, 27.54], [-5.08, 1.14, 27.6], [-2.68, 5.36, 27.56], [-8.36, 3.92, 26.66], [-3.5, 1.18, 26.57], [-5.97, 2.34, 26.42], [-3.21, 3.99, 26.37], [-6.0, 5.32, 26.61], [-1.08, 5.23, 26.49], [-8.14, 1.13, 26.41], [-1.13, 2.73, 26.52], [-5.0, 3.9, 25.77], [-0.21, 1.26, 25.83], [-6.61, 0.97, 25.38]], "largest_force_eV_per_A": 0.021}, "notes_on_the_results": {"warnings": ["The slab of Nb₂O₅ carries a field, by which its levels are put 0.20 eV higher at the interface than in its middle. The values are less sure for that.", "The slab of MgAl₂O₄ carries a field, by which its levels are put 0.52 eV lower at the interface than in its middle. The values are less sure for that.", "Alone, the slab of MgAl₂O₄ has states deep in its gap, as a face that isn't fully reconstructed does. Its bare levels, the dipole and the work may therefore be far from a real surface's, and so may the line-up where the crystals hardly bond.", "The joined cell has next to no gap in r²SCAN, so the offsets depend on how the states there are filled.", "The joined cell has rearranged, moving an atom of Nb in Nb₂O₅ by 1.8 Å, and another search could end elsewhere."]}, "run_times": ["structure search with the learned potential PET-MAD and D3 (196 atoms): 472 s on 16 vCPUs (Intel Xeon).", "r²SCAN+rVV10 potentials and edges of a bulk crystal in our DFT code, 2 runs (14 atoms): 4 to 8 s each on 16 vCPUs (AMD EPYC, Intel Xeon).", "HSE06 band edges of a bulk crystal in our DFT code, 2 runs (14 atoms): 11 to 19 s each on 16 vCPUs (Intel Xeon).", "r²SCAN+rVV10 relaxation of a slab in our DFT code, 3 runs (84 to 196 atoms): 72 to 654 s each on 16 vCPUs (AMD EPYC).", "r²SCAN+rVV10 single point of a slab in our DFT code, 3 runs (84 to 196 atoms): 28 to 274 s each on 16 vCPUs (AMD EPYC, Intel Xeon)."]}